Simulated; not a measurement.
{"formula": "V3Pd5", "space_group": "Cmmm", "property": "Bader charges", "method": {"name": "r²SCAN, with Bader's analysis of the density", "program": "our DFT code", "known_error": "In our tests on over 100 crystals, our DFT code's and VASP's mean charges of an element differed by 0.01 e in the median, and by about 0.3 e at most, in perchlorates, where our DFT code's match a calculation with all the electrons."}, "notes": ["Sites are numbered by element in the order of the structure's list, and are given only where an element's atoms differ by 0.05 e or more.", "A Bader charge is not an oxidation state: in a salt it's usually smaller, and in an alloy it also counts how the atoms share the space.", "Our own script averages the atoms' charges, and gives any maximum of the density on a bond between two like atoms of a non-metal or metalloid to those atoms.", "Electrons between the atoms, as in an electride, count as an atom's unless the density has a maximum there.", "The remaining notes are on the crystal's structure and ground state.", "r²SCAN can give a metal moments that are too large, or that the real one lacks, and can choose the wrong order.", "r²SCAN's large moments on V made several metals' volumes over 5% too large in our tests."], "structure": {"cell": {"a": 7.874, "b": 7.723, "c": 3.852}, "sites": [["V", "2a", 0, 0, 0], ["V", "4h", 0.2616, 0, 0.5], ["Pd", "2b", 0.5, 0, 0], ["Pd", "4e", 0.25, 0.25, 0], ["Pd", "4j", 0, 0.2357, 0.5]], "relaxed_in": "r²SCAN", "starting_structure": "a guess, made by putting other elements into another crystal's structure, and relaxing or resizing it with learned potentials"}, "values": {"mean_charges_e": {"V": 1.09, "Pd": -0.65}, "charges_of_unlike_sites_e": {"V1": 1.02, "V2": 1.12, "Pd1": -0.47, "Pd2": -0.68, "Pd3": -0.71}, "mean_basin_volumes_Å3": {"V": 10.7, "Pd": 17.0}}, "ground_state": {"method": "r²SCAN", "program": "our DFT code", "energy_above_hull_meV_per_atom": 51, "magnetic_order": "antiferromagnetic"}, "run_times": {"this_property": ["Our DFT code, r²SCAN single point with Bader charges (16 atoms, 405 k-points, spin-polarised): 2.0 min on 16 vCPUs (Intel Xeon)."]}}